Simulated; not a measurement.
{"material": "P-3m1 Ta₂C(01-11) on P4₂/mbc PdSe(110)", "family": "metals on semiconductors and insulators", "design": {"substrate": "PdSe", "film": "Ta2C", "fit": 1}, "method": "One abrupt interface between two stoichiometric slabs in vacuum, at 0 K, with the film strained to the substrate. Indices are on the axes of each space group's standard setting. Each crystal was relaxed beforehand in r²SCAN+rVV10 in VASP. The learned potential PET-MAD ranked its faces and endings, and with D3 chose the arrangement, and but for magnetic metals and some other magnets set the film's thinning and inner displacements and each slab's far face, which DFT holds as they are. r²SCAN+rVV10 in our DFT code (PAW, 480 eV, dipole correction) relaxed up to 6 Å on each side of the interface, and the same atoms of each slab alone, for up to three pairs of endings. The values are those of the pair with the highest work of separation less the cost of its two cuts, which is the potential's less what the bare slabs gain in DFT. Band edges are those of the unstrained bulk crystals in HSE06, plus any spin–orbit shift from r²SCAN in VASP, lined up by the atoms' potentials in each slab's middle, and followed to the interface along any field there.", "check_against_measurements": {"summary": "The barriers were compared with published measurements on 249 pairs, whatever face was measured and with a pair's two barriers related by its measured gap, and were 0.45 eV off for electrons and 0.53 for holes (root mean square), with the largest misses on wide gaps. Their differences between two substrates under one metal beat predicting none, though for electrons only narrowly without the gaps of over 5 eV, but those between two metals on one substrate didn't: they were 0.44 eV off against 0.38, though 70% of those measured at 0.2 eV or more had the right sign. The works were compared with those of 62 pairs, mostly from liquid drops on ceramics or glass and then raised by 28% (the median by which the solid metals' calculated surface energies exceed their liquids' measured surface tensions), and were 0.76 J/m² too high on average, most of all on nitrides, SiC and diamond, and their differences were worse than predicting none (1.04 against 0.54 J/m²). The dipole is unchecked. Where two metals' barriers were calculated to differ by 0.65 eV or more, the measured difference was typically a third of that, so a ranking of metals is the calculation's, and may not hold in real contacts. The 25 electron barriers that were calculated at 0.6 eV or less, with 1.5 eV or more for holes, were 0.5 eV too low on average. About a fifth of the library was added after this comparison: most of its magnets, ordered alloys and semimetals, every crystal of over 24 atoms, and those with Pr, Nd or a noble gas. Eleven electron barriers with those metals, seven of them Cr's, were then 0.77 eV off, or 0.43 without Cr on BN, which was 2.2 eV too low. Three more were stopped unfinished.", "properties": {"electron barrier": {"bar": "missed, with an error in a change of substrate of 0.63 eV, against a bar of 0.40 and 1.31 for predicting no change", "least_change_taken_as_resolved": "0.65 eV"}, "hole barrier": {"bar": "missed, with an error in a change of substrate of 0.80 eV, against a bar of 0.40 and 1.71 for predicting no change", "least_change_taken_as_resolved": "0.8 eV"}}, "failed": {"a barrier's change between two metals on one substrate": "an error of 0.44 eV, against a bar of 0.40 and 0.38 for predicting no change", "work of separation": "an error in a change of 1.04 J/m², against a bar of 0.45 and 0.54 for predicting no change"}}, "known_limit": "Against measurements of liquid metals on crystals with a gap, this method's works of separation did worse than predicting no change. They are those of ideal, clean faces, and can be many times the measured ones, above all on diamond, SiC and nitrides.", "warnings": ["Only those faces of PdSe that have small cells were tried, so it may have one of lower energy.", "Nothing tests how far the two crystals would react in time, or whether this interface could be grown. Other faces, endings or oxygen contents can give very different values."], "caution": "Some of these results are doubtful; see the notes after them.", "substrate": {"formula": "PdSe", "space_group": "P4_2/mbc", "lattice_lengths_A": [11.649, 11.649, 7.026], "face": "(110)", "cells_in_the_ending": 1, "outer_planes_before_relaxing": "Se₄, Pd₂ at 1.3 Å, Pd₂ at 1.6 Å, Pd₂ at 2.0 Å", "on_the_relaxed_bare_face": "each element's outermost atom lies at a depth of 0.0 Å for Se and 1.3 Å for Pd", "hse06_gap_eV": 0.91, "r2scan_rvv10_gap_without_spin_orbit_coupling_eV": 0.36, "spin_orbit_coupling_included": true, "bare_ionisation_energy_eV": 5.74, "bare_electron_affinity_eV": 4.83}, "film": {"formula": "Ta2C", "space_group": "P-3m1", "lattice_lengths_A": [3.103, 3.103, 4.935], "face": "(01-11)", "cells_in_the_ending": 1, "outer_planes_before_relaxing": "TaC, Ta at 0.4 Å, TaC at 2.5 Å, Ta at 2.7 Å", "on_the_relaxed_bare_face": "each element's outermost atom lies at a depth of 0.0 Å for Ta and 0.0 Å for C", "note": "The lattice lengths are the unstrained crystal's, and the bare levels the strained film's.", "bare_work_function_eV": 4.43}, "fit": "7 cells of Ta₂C(01-11) on 1 of PdSe(110), with [10-1-1] along [001], in 115.7 Å² and 249 atoms; the film is strained by −0.2% and −5.0% in the plane and +2.4% along its normal", "values": {"electron_barrier_eV": 0.18, "hole_barrier_eV": 0.72, "work_of_separation_J_per_m2": 2.45, "shortest_distance_across_A": 2.09, "interface_dipole_eV": -0.58}, "standard_errors": {"electron_barrier_eV": 0.2, "hole_barrier_eV": 0.2, "interface_dipole_eV": 0.2}, "definitions": {"electron_barrier_eV": "The substrate's conduction edge less the Fermi level.", "hole_barrier_eV": "The Fermi level less the substrate's valence edge.", "work_of_separation_J_per_m2": "The energy to part the interface into two relaxed slabs, with the film still strained.", "shortest_distance_across_A": "The shortest distance between an atom of the substrate and one of the film.", "interface_dipole_eV": "How far joining raises the film's levels against the substrate's, from where a common vacuum level puts them.", "standard_errors": "Rough allowances for tied endings, a field in a slab, charge in r²SCAN's bands or a semimetal's gap on the k-mesh. They aren't statistical, and leave out the method's own error."}, "search": ["the learned potential PET-MAD, with D3's dispersion, relaxed 32 placings, and has a work of separation of 2.71 J/m² for this one", "PdSe ends, before relaxing and in one cell of its face, in Se₄, Pd₂ at 1.3 Å, Pd₂ at 1.6 Å, Pd₂ at 2.0 Å", "Ta₂C ends, before relaxing and in one cell of its face, in TaC, Ta at 0.4 Å, TaC at 2.5 Å, Ta at 2.7 Å"], "other_endings": [], "bonding": "shortest distance across 2.09 Å (C–Pd, the film's atom first); contacts within 1.17 times their covalent radii and 0.7 Å of both atoms' shortest: C–Pd 2.6 per nm² at 2.09–2.13 Å, Ta–Se 10.4 per nm² at 2.53–2.76 Å, Ta–Pd 7.8 per nm² at 2.62–2.96 Å", "structure": {"cell_A": [[7.026, 0.0, 0.0], [0.0, 16.474, 0.0], [0.0, 0.0, 50.4]], "symbols": "Se Se Se Se Pd Pd Pd Pd Pd Pd Pd Pd Se Se Se Se Se Se Pd Pd Pd Pd Pd Pd Se Se Se Se Pd Pd Se Se Se Se Se Se Pd Pd Pd Pd Pd Pd Pd Pd Se Se Se Se Se Se Se Se Pd Pd Pd Pd Pd Pd Pd Pd Se Se Se Se Se Se Pd Pd Pd Pd Pd Pd Se Se Se Se Pd Pd Se Se Se Se Se Se Pd Pd Pd Pd Pd Pd Pd Pd Se Se Se Se Se Se Se Se Pd Pd Pd Pd Pd Pd Pd Pd Se Se Se Se Se Se Pd Pd Pd Pd Pd Pd Se Se Se Se Pd Pd Se Se Se Se Se Se Pd Pd Pd Pd Pd Pd Pd Pd Se Se Se Se Ta C Ta Ta C Ta Ta C Ta Ta C Ta Ta C Ta Ta C Ta Ta C Ta Ta C Ta Ta C Ta Ta C Ta Ta C Ta Ta C Ta Ta C Ta Ta C Ta Ta C Ta Ta C Ta Ta C Ta Ta C Ta Ta C Ta Ta C Ta Ta C Ta Ta C Ta Ta C Ta Ta C Ta Ta C Ta Ta C Ta Ta C Ta Ta C Ta Ta C Ta Ta C Ta Ta C Ta Ta C Ta Ta C Ta Ta C Ta Ta C Ta", "substrate_atoms": 144, "positions_from_the_learned_potential_A": [[5.35, 5.36, 7.02], [1.64, 5.36, 7.01], [1.83, 2.92, 7.0], [5.17, 2.92, 7.0], [3.49, 6.33, 8.34], [7.01, 1.94, 8.32], [3.5, 3.44, 8.73], [7.01, 4.82, 8.75], [7.0, 9.51, 9.99], [3.51, 15.45, 10.2], [1.29, 12.09, 10.09], [5.65, 12.08, 10.07], [1.89, 7.66, 9.85], [5.1, 7.66, 9.85], [1.6, 0.62, 9.87], [5.42, 0.61, 9.87], [5.25, 4.12, 10.26], [1.75, 4.12, 10.25], [0.0, 15.51, 10.83], [3.5, 9.2, 10.86], [1.77, 6.02, 11.75], [5.26, 2.23, 11.75], [1.75, 2.23, 11.75], [5.24, 6.02, 11.75], [1.79, 10.62, 11.83], [5.24, 14.0, 11.54], [1.79, 14.01, 11.53], [5.23, 10.61, 11.82], [7.02, 9.28, 12.69], [3.51, 15.28, 12.85], [1.76, 4.12, 13.33], [5.27, 4.12, 13.33], [5.09, 0.55, 13.5], [1.93, 0.55, 13.5], [5.44, 7.68, 13.5], [1.58, 7.68, 13.5], [5.27, 12.36, 13.6], [1.76, 12.36, 13.6], [0.0, 15.78, 14.42], [3.51, 8.94, 14.42], [3.51, 4.85, 14.82], [0.0, 3.38, 14.82], [3.51, 1.44, 15.16], [0.0, 6.8, 15.16], [5.44, 14.11, 15.31], [1.58, 14.11, 15.31], [1.93, 10.6, 15.31], [5.09, 10.6, 15.31], [1.58, 2.36, 16.42], [5.44, 2.36, 16.42], [5.09, 5.87, 16.42], [1.93, 5.87, 16.42], [3.51, 15.03, 16.56], [0.0, 9.68, 16.56], [3.51, 11.62, 16.9], [0.0, 13.09, 16.9], [0.0, 0.7, 17.3], [3.51, 7.54, 17.3], [1.76, 4.12, 18.12], [5.27, 4.12, 18.12], [1.93, 15.92, 18.23], [5.09, 15.92, 18.23], [1.58, 8.79, 18.23], [5.44, 8.79, 18.23], [5.27, 12.36, 18.39], [1.76, 12.36, 18.39], [0.0, 7.2, 19.25], [3.51, 1.04, 19.25], [1.76, 14.21, 19.98], [5.27, 10.5, 19.98], [1.76, 10.5, 19.98], [5.27, 14.21, 19.98], [1.76, 2.53, 19.98], [5.27, 5.71, 19.98], [1.76, 5.71, 19.98], [5.27, 2.53, 19.98], [0.0, 1.04, 20.71], [3.51, 7.2, 20.71], [1.76, 12.36, 21.57], [5.27, 12.36, 21.57], [5.09, 8.79, 21.73], [1.93, 8.79, 21.73], [5.44, 15.92, 21.73], [1.58, 15.92, 21.73], [5.27, 4.12, 21.84], [1.76, 4.12, 21.84], [0.0, 7.54, 22.66], [3.51, 0.7, 22.66], [3.51, 13.09, 23.06], [0.0, 11.62, 23.06], [3.51, 9.68, 23.4], [0.0, 15.03, 23.4], [5.44, 5.87, 23.55], [1.58, 5.87, 23.55], [1.93, 2.36, 23.55], [5.09, 2.36, 23.55], [1.58, 10.6, 24.65], [5.44, 10.6, 24.65], [5.09, 14.11, 24.65], [1.93, 14.11, 24.65], [3.51, 6.8, 24.8], [0.0, 1.44, 24.8], [3.51, 3.38, 25.14], [0.0, 4.85, 25.14], [0.0, 8.94, 25.54], [3.51, 15.78, 25.54], [1.76, 12.36, 26.36], [5.27, 12.36, 26.36], [1.93, 7.68, 26.46], [5.09, 7.68, 26.46], [1.58, 0.55, 26.46], [5.44, 0.55, 26.46], [5.27, 4.12, 26.63], [1.76, 4.12, 26.63], [7.02, 15.36, 27.39], [3.53, 9.26, 27.42], [1.5, 6.01, 28.16], [5.9, 2.31, 28.16], [1.75, 2.24, 28.24], [5.63, 6.02, 28.12], [2.01, 10.93, 28.36], [5.41, 13.66, 28.38], [1.77, 13.98, 28.26], [5.23, 10.74, 28.24], [0.15, 9.51, 29.06], [3.74, 15.36, 28.76], [3.82, 3.09, 29.4], [6.85, 4.31, 29.37], [5.91, 16.42, 29.47], [2.26, 0.45, 30.0], [5.73, 7.77, 29.96], [1.83, 7.88, 29.72], [3.91, 11.86, 29.95], [0.81, 11.19, 31.39], [0.51, 15.01, 30.68], [5.62, 9.72, 31.52], [5.52, 4.35, 31.52], [3.7, 1.84, 31.54], [4.54, 15.57, 31.47], [0.44, 6.84, 31.46], [2.46, 13.3, 31.53], [6.58, 1.63, 31.73], [1.66, 3.89, 31.77], [3.66, 6.24, 31.69], [3.11, 8.74, 43.4], [6.06, 6.13, 43.38], [3.95, 5.91, 43.0], [6.28, 5.94, 41.1], [4.15, 5.75, 40.89], [4.03, 7.9, 40.64], [4.4, 5.53, 38.73], [4.28, 7.7, 38.48], [2.16, 7.51, 38.22], [4.52, 7.5, 36.31], [2.38, 7.32, 36.07], [5.29, 4.76, 35.88], [2.59, 7.16, 33.92], [0.51, 6.93, 33.63], [5.44, 6.7, 33.44], [5.12, 11.09, 43.4], [1.04, 8.49, 43.38], [5.96, 8.27, 43.0], [1.26, 8.29, 41.1], [6.16, 8.1, 40.89], [6.04, 10.26, 40.64], [6.41, 7.88, 38.73], [6.29, 10.05, 38.48], [4.16, 9.86, 38.22], [6.53, 9.86, 36.3], [4.4, 9.67, 36.07], [0.26, 7.13, 35.84], [4.61, 9.48, 33.96], [2.54, 9.26, 33.6], [0.47, 9.05, 33.32], [0.1, 13.44, 43.4], [3.05, 10.84, 43.38], [0.94, 10.62, 43.0], [3.27, 10.65, 41.1], [1.14, 10.46, 40.89], [1.02, 12.61, 40.64], [1.39, 10.24, 38.73], [1.27, 12.4, 38.48], [6.17, 12.22, 38.22], [1.51, 12.2, 36.3], [6.41, 12.01, 36.03], [2.26, 9.47, 35.83], [6.61, 11.82, 33.87], [4.53, 11.6, 33.6], [2.48, 11.36, 33.38], [4.12, 1.67, 43.4], [0.04, 15.55, 43.38], [4.96, 15.33, 43.0], [0.26, 15.35, 41.1], [5.15, 15.16, 40.89], [5.04, 0.84, 40.64], [5.41, 14.94, 38.73], [5.29, 0.64, 38.48], [3.16, 0.45, 38.22], [5.54, 0.43, 36.31], [3.4, 0.23, 36.06], [6.28, 14.17, 35.8], [3.61, 0.03, 33.93], [1.53, 16.3, 33.64], [6.48, 16.04, 33.32], [2.11, 15.8, 43.4], [5.06, 13.19, 43.38], [2.95, 12.97, 43.0], [5.28, 13.0, 41.1], [3.15, 12.81, 40.89], [3.03, 14.96, 40.64], [3.4, 12.59, 38.73], [3.28, 14.76, 38.48], [1.15, 14.57, 38.22], [3.52, 14.54, 36.31], [1.38, 14.36, 36.06], [4.28, 11.82, 35.83], [1.59, 14.19, 33.92], [6.54, 13.92, 33.59], [4.46, 13.69, 33.34], [6.13, 4.03, 43.4], [2.04, 1.43, 43.38], [6.96, 1.21, 43.0], [2.27, 1.23, 41.1], [0.13, 1.04, 40.89], [0.02, 3.2, 40.64], [0.39, 0.82, 38.73], [0.27, 2.99, 38.48], [5.17, 2.8, 38.22], [0.51, 2.79, 36.3], [5.41, 2.59, 36.08], [1.27, 0.04, 35.84], [5.6, 2.44, 33.95], [3.53, 2.17, 33.69], [1.45, 1.93, 33.46], [1.11, 6.38, 43.4], [4.05, 3.78, 43.38], [1.95, 3.56, 43.0], [4.27, 3.59, 41.1], [2.14, 3.4, 40.89], [2.02, 5.55, 40.64], [2.39, 3.18, 38.73], [2.28, 5.34, 38.48], [0.15, 5.16, 38.22], [2.51, 5.15, 36.3], [0.39, 4.96, 36.07], [3.28, 2.39, 35.88], [0.57, 4.81, 33.92], [5.53, 4.58, 33.69], [3.45, 4.31, 33.51]], "relaxed_positions_A": [[5.35, 5.36, 7.02], [1.64, 5.36, 7.01], [1.83, 2.92, 7.0], [5.17, 2.92, 7.0], [3.49, 6.33, 8.34], [7.01, 1.94, 8.32], [3.5, 3.44, 8.73], [7.01, 4.82, 8.75], [7.0, 9.51, 9.99], [3.51, 15.45, 10.2], [1.29, 12.09, 10.09], [5.65, 12.08, 10.07], [1.89, 7.66, 9.85], [5.1, 7.66, 9.85], [1.6, 0.62, 9.87], [5.42, 0.61, 9.87], [5.25, 4.12, 10.26], [1.75, 4.12, 10.25], [0.0, 15.51, 10.83], [3.5, 9.2, 10.86], [1.77, 6.02, 11.75], [5.26, 2.23, 11.75], [1.75, 2.23, 11.75], [5.24, 6.02, 11.75], [1.79, 10.62, 11.83], [5.24, 14.0, 11.54], [1.79, 14.01, 11.53], [5.23, 10.61, 11.82], [7.02, 9.28, 12.69], [3.51, 15.28, 12.85], [1.76, 4.12, 13.33], [5.27, 4.12, 13.33], [5.09, 0.55, 13.5], [1.93, 0.55, 13.5], [5.44, 7.68, 13.5], [1.58, 7.68, 13.5], [5.27, 12.36, 13.6], [1.76, 12.36, 13.6], [0.0, 15.78, 14.42], [3.51, 8.94, 14.42], [3.51, 4.85, 14.82], [0.0, 3.38, 14.82], [3.51, 1.44, 15.16], [0.0, 6.8, 15.16], [5.44, 14.11, 15.31], [1.58, 14.11, 15.31], [1.93, 10.6, 15.31], [5.09, 10.6, 15.31], [1.58, 2.36, 16.42], [5.44, 2.36, 16.42], [5.09, 5.87, 16.42], [1.93, 5.87, 16.42], [3.51, 15.03, 16.56], [0.0, 9.68, 16.56], [3.51, 11.62, 16.9], [0.0, 13.09, 16.9], [0.0, 0.7, 17.3], [3.51, 7.54, 17.3], [1.76, 4.12, 18.12], [5.27, 4.12, 18.12], [1.93, 15.92, 18.23], [5.09, 15.92, 18.23], [1.58, 8.79, 18.23], [5.44, 8.79, 18.23], [5.27, 12.36, 18.39], [1.76, 12.36, 18.39], [0.0, 7.2, 19.25], [3.51, 1.04, 19.25], [1.76, 14.21, 19.98], [5.27, 10.5, 19.98], [1.76, 10.5, 19.98], [5.27, 14.21, 19.98], [1.76, 2.53, 19.98], [5.27, 5.71, 19.98], [1.76, 5.71, 19.98], [5.27, 2.53, 19.98], [0.0, 1.04, 20.71], [3.51, 7.2, 20.71], [1.76, 12.36, 21.57], [5.27, 12.36, 21.57], [5.09, 8.79, 21.73], [1.93, 8.79, 21.73], [5.44, 15.92, 21.73], [1.58, 15.92, 21.73], [5.27, 4.12, 21.84], [1.76, 4.12, 21.84], [0.0, 7.54, 22.66], [3.51, 0.7, 22.66], [3.51, 13.09, 23.06], [0.0, 11.62, 23.06], [3.51, 9.68, 23.4], [0.0, 15.03, 23.4], [5.44, 5.87, 23.55], [1.58, 5.87, 23.55], [1.93, 2.36, 23.55], [5.09, 2.36, 23.55], [1.58, 10.6, 24.65], [5.44, 10.6, 24.65], [5.09, 14.11, 24.65], [1.93, 14.11, 24.65], [3.51, 6.8, 24.8], [0.0, 1.44, 24.8], [3.51, 3.38, 25.14], [0.0, 4.85, 25.14], [0.0, 8.94, 25.54], [3.51, 15.78, 25.54], [1.76, 12.36, 26.36], [5.27, 12.36, 26.36], [1.93, 7.68, 26.46], [5.09, 7.68, 26.46], [1.58, 0.55, 26.46], [5.44, 0.55, 26.46], [5.27, 4.12, 26.63], [1.76, 4.12, 26.63], [7.03, 15.4, 27.44], [3.52, 9.24, 27.48], [1.52, 5.99, 28.17], [5.86, 2.3, 28.18], [1.87, 2.2, 28.25], [5.6, 6.01, 28.11], [1.98, 10.94, 28.36], [5.41, 13.67, 28.37], [1.79, 13.99, 28.27], [5.24, 10.74, 28.27], [0.15, 9.49, 29.04], [3.76, 15.37, 28.85], [3.81, 3.13, 29.51], [6.8, 4.33, 29.4], [5.95, 16.43, 29.5], [2.28, 0.48, 30.07], [5.79, 7.68, 29.94], [1.86, 7.89, 29.69], [4.03, 12.06, 29.98], [0.71, 11.17, 31.5], [0.53, 15.03, 30.77], [5.67, 9.54, 31.56], [5.72, 4.42, 31.68], [3.78, 1.85, 31.65], [4.49, 15.56, 31.51], [0.53, 6.89, 31.53], [2.44, 13.29, 31.58], [6.58, 1.61, 31.79], [1.63, 3.91, 31.83], [3.64, 6.29, 31.76], [3.09, 8.78, 43.44], [6.03, 6.18, 43.42], [3.92, 5.96, 43.04], [6.25, 5.99, 41.15], [4.12, 5.8, 40.94], [4.0, 7.95, 40.68], [4.37, 5.58, 38.77], [4.25, 7.74, 38.52], [2.13, 7.56, 38.27], [4.49, 7.53, 36.36], [2.37, 7.35, 36.11], [5.28, 4.82, 35.92], [2.59, 7.2, 33.98], [0.52, 6.97, 33.66], [5.45, 6.76, 33.47], [5.09, 11.14, 43.44], [1.01, 8.54, 43.42], [5.93, 8.31, 43.04], [1.24, 8.34, 41.15], [6.13, 8.15, 40.94], [6.01, 10.3, 40.68], [6.38, 7.93, 38.77], [6.26, 10.1, 38.52], [4.13, 9.91, 38.27], [6.5, 9.89, 36.36], [4.37, 9.71, 36.14], [0.25, 7.19, 35.88], [4.61, 9.5, 34.02], [2.54, 9.29, 33.64], [0.46, 9.1, 33.41], [0.08, 13.49, 43.44], [3.02, 10.89, 43.42], [0.91, 10.67, 43.04], [3.24, 10.7, 41.15], [1.11, 10.5, 40.94], [0.99, 12.66, 40.68], [1.36, 10.28, 38.77], [1.24, 12.45, 38.52], [6.14, 12.27, 38.27], [1.48, 12.24, 36.36], [6.38, 12.06, 36.1], [2.25, 9.54, 35.87], [6.62, 11.83, 33.96], [4.54, 11.63, 33.62], [2.46, 11.39, 33.43], [4.09, 1.72, 43.44], [0.01, 15.6, 43.42], [4.93, 15.37, 43.04], [0.23, 15.4, 41.15], [5.12, 15.21, 40.94], [5.01, 0.89, 40.68], [5.38, 14.99, 38.77], [5.26, 0.68, 38.52], [3.13, 0.5, 38.27], [5.52, 0.46, 36.37], [3.38, 0.27, 36.12], [6.26, 14.23, 35.83], [3.63, 0.02, 34.0], [1.56, 16.29, 33.68], [6.5, 16.06, 33.34], [2.08, 15.84, 43.44], [5.03, 13.24, 43.42], [2.92, 13.02, 43.04], [5.25, 13.05, 41.15], [3.12, 12.86, 40.94], [3.0, 15.01, 40.68], [3.37, 12.64, 38.77], [3.25, 14.8, 38.52], [1.12, 14.62, 38.27], [3.5, 14.58, 36.37], [1.37, 14.4, 36.12], [4.26, 11.88, 35.85], [1.6, 14.19, 34.01], [6.56, 13.93, 33.61], [4.48, 13.73, 33.39], [6.1, 4.08, 43.44], [2.02, 1.48, 43.42], [6.93, 1.25, 43.04], [2.24, 1.28, 41.15], [0.11, 1.09, 40.94], [-0.01, 3.24, 40.68], [0.36, 0.87, 38.77], [0.24, 3.04, 38.52], [5.14, 2.85, 38.27], [0.5, 2.82, 36.36], [5.4, 2.63, 36.13], [1.25, 0.09, 35.88], [5.62, 2.46, 34.02], [3.55, 2.16, 33.74], [1.46, 1.95, 33.5], [1.08, 6.43, 43.44], [4.02, 3.83, 43.42], [1.92, 3.61, 43.04], [4.25, 3.63, 41.15], [2.11, 3.44, 40.94], [2.0, 5.6, 40.68], [2.37, 3.22, 38.77], [2.25, 5.39, 38.52], [0.12, 5.21, 38.27], [2.49, 5.18, 36.34], [0.38, 5.01, 36.11], [3.28, 2.43, 35.91], [0.57, 4.86, 33.97], [5.53, 4.6, 33.76], [3.45, 4.33, 33.55]], "largest_force_eV_per_A": 0.078}, "notes_on_the_results": {"warnings": ["Alone, the slab of PdSe has states deep in its gap, as a face that isn't fully reconstructed does. Its bare levels, the dipole and the work may therefore be far from a real surface's, and so may the line-up where the crystals hardly bond.", "The Fermi level has reached r²SCAN's own conduction band, whose carriers hold it back, so the barriers are less sure. The edges are read just behind the relaxed atoms.", "The joined cell has rearranged, moving an atom of Se in PdSe by 5.8 Å, and another search could end elsewhere.", "The crystals have begun to react or mix, and the values include that. These atoms have lost at least half of their shortest bonds to their own crystal, and are bonded to the other: 2 Pd of PdSe (from Se to Ta).", "Alone, the slab of PdSe has rearranged, moving an atom of Pd by 2.2 Å. Its bare levels are that slab's, and the work is measured against it."]}, "run_times": ["structure search with the learned potential PET-MAD and D3 (249 atoms): 820 s on 16 vCPUs (AMD EPYC).", "r²SCAN+rVV10 potentials and edges of a bulk crystal in our DFT code (48 atoms): 15 s on 16 vCPUs (AMD EPYC).", "HSE06 band edges of a bulk crystal in our DFT code (48 atoms): 32 s on 60 vCPUs (AMD EPYC).", "r²SCAN+rVV10 relaxation of a slab in our DFT code, 3 runs (105 to 249 atoms): 155 to 2,624 s each on 16 vCPUs (AMD EPYC).", "r²SCAN+rVV10 single point of a slab in our DFT code (249 atoms): 624 s on 60 vCPUs (Intel Xeon).", "r²SCAN+rVV10 single point of a slab in our DFT code, 2 runs (105 to 144 atoms): 95 to 441 s each on 16 vCPUs (AMD EPYC)."]}